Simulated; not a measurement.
{"formula": "Pt13Ag3", "space_group": "Amm2", "property": "plasma frequency and Fermi velocity", "method": {"name": "r²SCAN", "program": "The DFT code and BoltzTraP2 26.3.1", "known_error": "In our tests on 28 metals, its plasma frequencies missed the measured ones by 13% in the median and were mostly too high, most of all in the magnets Fe and FeSn, at 1.7 and 2.6 times the measured."}, "notes": ["BoltzTraP2 interpolated the bands from 13875 irreducible k-points. The sums over the Fermi surface are at 300 K, without spin–orbit coupling. The plasma frequency is Drude's, unscreened. All electrons are taken to have one mean free path λ, which isn't calculated. Correlations that make electrons heavier are left out."], "values": {"plasma_frequency_eV": 4.43, "rms_fermi_velocity_1e5_m_per_s": 3.01, "resistivity_times_mean_free_path_1e-16_ohm_m2": 9.0, "lowest_plasma_frequency_eV": 4.28, "highest_plasma_frequency_eV": 4.52, "resistivity_times_mean_free_path_along_best_axis_1e-16_ohm_m2": 8.48, "resistivity_times_mean_free_path_along_worst_axis_1e-16_ohm_m2": 9.36}, "structure": {"cell": {"a": 7.931, "b": 7.954, "c": 7.894}, "sites": [["Pt", "2a", 0, 0, 0.0001], ["Pt", "2a", 0, 0, 0.5], ["Pt", "2b", 0.5, 0, -0.001], ["Pt", "4c", 0.2503, 0, 0.7457], ["Pt", "4d", 0, 0.245, 0.7485], ["Pt", "4e", 0.5, 0.2583, 0.2475], ["Pt", "8f", 0.2487, 0.2552, 0.4989], ["Ag", "2b", 0.5, 0, 0.492], ["Ag", "4c", 0.2507, 0, 0.2522]], "relaxed_in": "r²SCAN", "starting_structure": "a guess, made by putting other elements into a known structure and scaling its cell"}, "ground_state": {"method": "r²SCAN", "program": "dft", "energy_above_hull_meV_per_atom": 42, "magnetic_order": "none"}, "notes_on_the_results": {"notes": ["The plasma frequency is 4.52 eV along c, 4.48 along a and 4.28 along b, with a root mean square of 4.43. On their own k-mesh, these sums have 1.29 states per eV and atom at the Fermi level.", "The resistivity times λ is 8.48 × 10⁻¹⁶ Ω m² along a, 9.21 along c and 9.36 along b, with a harmonic mean of 9.00."]}, "run_times": {"this_property": ["r²SCAN single point with band energies, 53 runs (16 atoms, 192 k-points): from 37 s (bands at 62 k-points) to 4.6 min (bands at 555 k-points) on 16 vCPUs, summing to 2.1 h.", "BoltzTraP2, band interpolation and Boltzmann transport, 5 runs (16 atoms, 21 bands): from 9 s (62 irreducible k-points) to 44 s (2,448 irreducible k-points) on 4 vCPUs (AMD EPYC), summing to 96 s.", "BoltzTraP2, band interpolation and Boltzmann transport, 2 runs (16 atoms, 21 bands): 3.8 min (6,636 irreducible k-points) and 12 min (13,875 irreducible k-points) on 32 vCPUs (Intel Xeon).", "Together these used 42 vCPU-hours."]}}